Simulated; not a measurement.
{"series": "Single impacts of F at 25 eV on fluorinated monoclinic HfO₂(-111), with 18.3 F per nm², along the normal", "what_changes": "the aim", "about": "These values are gathered from the members' own records, and the series may have further members that aren't given here. A pair of members is compared in the methods that have both. The methods disagree on it if two put it in opposite orders, each by more than any stated margin, and it's otherwise too close to tell if one is within that margin. Signs are counted likewise. A percentage is null where the mean size is within the margin. Agreement between methods doesn't show that they're right.", "quantities": [{"quantity": "the share of its energy that the projectile takes away, in %", "methods_and_checks": ["Each value is from one trajectory of a neutral atom into a slab at rest, by Born–Oppenheimer dynamics in VASP in the functional that is named. It hasn't been checked against measurements. The periodic cells are small, which can change what leaves and the damage. Such cells were tested against much larger ones with Ar, on a learned potential. Where either cell lost an atom off its top, both lost as many in about 70%. The counts of broken bonds differed by 28% of their mean. Bonds are judged by distance."], "members": [{"member": "a point 0.1 Å from the highest Hf atom", "note": "In r²SCAN: The F stays, and once relaxed lies 1.5 Å above the host's top, bonded to 1 Hf (1.91 Å). Knocked off the top: F. Once relaxed, atoms of the slab that have moved by over 1 Å: 1 F (it began 1.8 Å above the host's top). The furthest move is 1.75 Å. Bonds between its remaining atoms that are broken: 1 Hf–F. New ones: 1 Hf–F (2.10 Å).", "r²SCAN": 0.0}, {"member": "point 1 of an evenly scattered sequence", "note": "In r²SCAN: The F stays, and once relaxed lies 1.8 Å beneath the host's top, bonded to 3 Hf (2.10 to 2.31 Å). Nothing leaves within 252 fs. Once relaxed, atoms of the slab that have moved by over 1 Å: 1 O and 3 F (the deepest began 1.7 Å beneath the host's top). The furthest move is 1.82 Å. Bonds between its remaining atoms that are broken: 2 Hf–O and 2 Hf–F. New ones: 1 Hf–O and 1 Hf–F (2.20 to 2.34 Å).", "r²SCAN": 0.0}]}, {"quantity": "the projectile's greatest depth beneath the host's highest atom, in Å", "methods_and_checks": ["Each value is from one trajectory of a neutral atom into a slab at rest, by Born–Oppenheimer dynamics in VASP in the functional that is named. It hasn't been checked against measurements."], "members": [{"member": "a point 0.1 Å from the highest Hf atom", "r²SCAN": -1.07}, {"member": "point 1 of an evenly scattered sequence", "r²SCAN": 2.31}]}, {"quantity": "the greatest kinetic energy of any of the slab's atoms, in eV", "methods_and_checks": ["Each value is from one trajectory of a neutral atom into a slab at rest, by Born–Oppenheimer dynamics in VASP in the functional that is named. It hasn't been checked against measurements."], "members": [{"member": "a point 0.1 Å from the highest Hf atom", "r²SCAN": 14.22}, {"member": "point 1 of an evenly scattered sequence", "r²SCAN": 8.96}]}, {"quantity": "the potential energy at the step with the greatest force on the projectile, in eV", "methods_and_checks": ["Single points in VASP on structures from one r²SCAN trajectory for each member, counted from the slab at rest and the projectile far away. All the methods share those structures, and what an impact leaves is partly chance, so their agreement doesn't make a jump between members a trend. No such energy has been checked against a measurement."], "members": [{"member": "a point 0.1 Å from the highest Hf atom", "r²SCAN": 10.65, "r²SCAN+rVV10": 10.56, "PBEsol": 9.72, "RPBE": 10.88}, {"member": "point 1 of an evenly scattered sequence", "r²SCAN": 11.55, "r²SCAN+rVV10": 11.36, "PBEsol": 10.45, "RPBE": 12.11}], "agreement": {"margin": 0.2, "all methods": {"on_each_member's_sign": {"agree": 2, "disagree": 0}, "on_each_pair's_order": {"agree": 1, "disagree": 0}}, "r²SCAN+rVV10 against r²SCAN": {"on_each_member's_sign": {"agree": 2, "disagree": 0}, "on_each_pair's_order": {"agree": 1, "disagree": 0}, "mean_difference": -0.14, "mean_absolute_difference_as_percent_of_the_mean_size": 1.3, "mean_absolute_difference_in_changes_between_members_as_percent_of_their_mean_size": 11.1}, "PBEsol against r²SCAN": {"on_each_member's_sign": {"agree": 2, "disagree": 0}, "on_each_pair's_order": {"agree": 1, "disagree": 0}, "mean_difference": -1.02, "mean_absolute_difference_as_percent_of_the_mean_size": 9.1, "mean_absolute_difference_in_changes_between_members_as_percent_of_their_mean_size": 18.9}, "RPBE against r²SCAN": {"on_each_member's_sign": {"agree": 2, "disagree": 0}, "on_each_pair's_order": {"agree": 1, "disagree": 0}, "mean_difference": 0.395, "mean_absolute_difference_as_percent_of_the_mean_size": 3.6, "mean_absolute_difference_in_changes_between_members_as_percent_of_their_mean_size": 36.7}}}, {"quantity": "the lasting energy of the relaxed slab and of all that left it, in eV", "methods_and_checks": ["Single points in VASP on structures from one r²SCAN trajectory for each member, counted from the slab at rest and the projectile far away. All the methods share those structures, and what an impact leaves is partly chance, so their agreement doesn't make a jump between members a trend. No such energy has been checked against a measurement. The periodic cells are small, which can change what leaves and the damage. Such cells were tested against much larger ones with Ar, on a learned potential. Where either cell lost an atom off its top, both lost as many in about 70%. The counts of broken bonds differed by 28% of their mean. Bonds are judged by distance."], "members": [{"member": "a point 0.1 Å from the highest Hf atom", "r²SCAN": 1.82, "r²SCAN+rVV10": 1.88, "PBEsol": 1.69, "RPBE": 1.56}, {"member": "point 1 of an evenly scattered sequence", "r²SCAN": -0.63, "r²SCAN+rVV10": -0.67, "PBEsol": -0.92, "RPBE": -0.62}], "agreement": {"margin": 0.3, "all methods": {"on_each_member's_sign": {"agree": 2, "disagree": 0}, "on_each_pair's_order": {"agree": 1, "disagree": 0}}, "r²SCAN+rVV10 against r²SCAN": {"on_each_member's_sign": {"agree": 2, "disagree": 0}, "on_each_pair's_order": {"agree": 1, "disagree": 0}, "mean_difference": 0.01, "mean_absolute_difference_as_percent_of_the_mean_size": 4.1, "mean_absolute_difference_in_changes_between_members_as_percent_of_their_mean_size": 4.1}, "PBEsol against r²SCAN": {"on_each_member's_sign": {"agree": 2, "disagree": 0}, "on_each_pair's_order": {"agree": 1, "disagree": 0}, "mean_difference": -0.21, "mean_absolute_difference_as_percent_of_the_mean_size": 17.1, "mean_absolute_difference_in_changes_between_members_as_percent_of_their_mean_size": 6.5}, "RPBE against r²SCAN": {"on_each_member's_sign": {"agree": 2, "disagree": 0}, "on_each_pair's_order": {"agree": 1, "disagree": 0}, "mean_difference": -0.125, "mean_absolute_difference_as_percent_of_the_mean_size": 11.0, "mean_absolute_difference_in_changes_between_members_as_percent_of_their_mean_size": 11.0}}}]}